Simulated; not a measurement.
{"reaction": "NiCl2 + CH4 → NiH(CH3)Cl2", "what": "Oxidative addition in the gas: the metal inserts into the C–H bond of CH4.", "about": "One reaction of two uncharged molecules in the gas. The first is a precursor for atomic layer or chemical vapour deposition, a fragment of one or the product of its earlier exchanges, and the other a co-reactant, etchant, by-product or radical that it may meet. Such reactions run where doses overlap, and are only analogues of those on a surface. The reaction was listed by rule, so the same pair may react faster in another way, and its molecules may never have been made. Each is taken as a monomer, though some, such as BH3 and many of Al's, dimerise. Formulas show which atoms are joined, and no multiple bonds.", "method": {"program": "PySCF 2.15.1, in Gaussian basis sets with density fitting. Elements beyond Kr have scalar-relativistic core potentials, and lighter ones no relativity.", "search": "The learned potential OrbMol-v2 searched each molecule's shapes, conformers and spins. It sought the path from random guesses with the bonds half made, and by drawing the free molecules together, and followed each saddle down on both sides. Isomers of one complex are taken to interconvert freely.", "structures": "The lowest few forms of each molecule and the lowest path's saddles were relaxed in ωB97X-D3(BJ), in def2-TZVP with def2-SVP on C and H. So were that path's intermediates, and the reactants' complex and the deepest one where the potential binds them by over 34 kJ/mol, in one whole spin. That functional also gave the harmonic vibrations (by finite differences), the dipoles, the Mayer bond orders and the Hirshfeld charges, whose free atoms are spherical, spin-restricted Hartree–Fock ones. A structure that is marked as repeated is ωB97X-V's instead, as are its vibrations.", "energies": "Single points on those structures in def2-TZVPD, with no counterpoise correction. ωB97M-V is the main method, and each molecule has the spin that is lowest in it. Open shells are unrestricted, and so is a singlet saddle, pair's complex or molecule with a partly filled d shell, where ωB97X-D3(BJ) finds that lower. Those states were tested for stability only in that functional, from which the others start. The d⁰ molecules of Cr, Ru and Os were tested too, unless a doubt says otherwise, but are taken as open shells only where all four functionals prefer that by 8 kJ/mol or more, since exact exchange favours it. Other singlet molecules are restricted and untested. r²SCAN has no exact exchange, and usually puts barriers too low. Spin–orbit coupling is left out, but for the levels of free O, OH and halogen atoms, which are from separate first-order PBE0 runs in our DFT code.", "CCSD(T)": "On restricted Hartree–Fock orbitals with a frozen core, in def2-TZVPP, plus MP2's change on going to def2-QZVPP. It isn't extrapolated to a complete basis. Transition metals' outer s and p shells, and the d shells of Ga to Br and In to I, are correlated in these valence bases with no counterpoise correction, which overbinds their saddles and complexes (by up to 26 kJ/mol, or 39%, in a few tests in MP2).", "thermal_terms": "Ideal gases at 1 bar, of rigid rotors with unscaled harmonic vibrations, each in one conformer. The entropy of modes under about 100 cm⁻¹ is damped by Grimme's formula. All the methods share these terms.", "rates": "Transition-state theory from the free reactants over each saddle, with Eckart's tunnelling. That is in series with their meeting, as hard spheres 5 Å across, and with the products' parting, by detailed balance with such a meeting (or for a single product, with its falling apart at kT/h). They're forward rates, in the limit of high pressure, with any complex in a steady state. An error of 10 kJ/mol changes one eightfold at 300 °C. The shared entropies' error can be tenfold too, and isn't in the spread."}, "known_errors": ["Against measurements on small molecules, ωB97M-V missed three of our five marks. Its reaction enthalpies are off by 7 kJ/mol on average (8%) in 27 cases with no transition metal, which passed, and by 20 (24%) in 14 with one, which missed. Its 16 rates of abstraction are off threefold on average, which passed. Its 12 other rates are off twentyfold, and their changes between like cases by 106%, which missed. The worst are its only two of transition metals: Ti(NMe2)4 with NH3 is ten million times too slow, for no known reason, and Fe(CO)4 with H2, which changes spin, 20,000 times too fast. Its 20 activation energies are off by 7 kJ/mol (42%), which missed. In that order CCSD(T), which lacks that Ti case, is off by 6%, 16%, elevenfold, eightfold and 21%. Four more cases have no calculated rate. Nearly all the rates are of silanes and germanes, and none is of Mo, W, Ru, Rh or Ir, nor of an exchange between centres, a silylation, an addition to an oxo or a transfer of O.", "In 47 random cases with a rate, most of them small, a separate search from other random starts gave one over ten times higher in 1 (2%), by 300,000 times, and over ten times lower in 2.", "DFT refines only the potential's lowest saddle for a stage, unless that fails. "], "molecules": {"NiCl2": {"spin": "triplet", "charges_e": ["Ni +0.41"], "dipole_D": 0.01, "symmetry_number": 2}, "CH4": {"spin": "singlet", "reacting_bonds": ["C–H 1.10 Å, order 1.00"], "dipole_D": 0.0, "symmetry_number": 12}, "NiH(CH3)Cl2": {"repeated": "So it was repeated in ωB97X-V, which gave any structure and vibrations here. ", "spin": "singlet", "reacting_bonds": ["Ni–C 1.90 Å, order 0.91", "Ni–H 1.39 Å, order 0.82"], "charges_e": ["Ni +0.23"], "dipole_D": 2.28, "symmetry_number": 1}}, "the_parted_bond_in_the_product": "C–H 2.13 Å, order 0.08", "reaction_enthalpy_at_298_K_kJ_mol": {"ωB97M-V": 185.0, "PW6B95-D3(BJ)": 184.0, "PBE0-D3(BJ)": 176.5, "r²SCAN-D4": 111.8, "CCSD(T)": 110.2, "range": "74.8 kJ/mol, 49% of their mean size", "signs": "agree"}, "of_which_zero_point_kJ_mol": -2.3, "reaction_entropy_at_298_K_J_mol_K": -122.3, "ωB97M-V_reaction_free_energy_at_1_bar_kJ_mol": {"100 °C": 230.2, "200 °C": 241.6, "300 °C": 252.5, "400 °C": 263.0}, "paths": [{"whole_spin": "singlet", "tries": 240, "path": "None was found, which doesn't show that the reaction is slow."}, {"whole_spin": "triplet", "tries": 192, "path": "The lowest found. A lower one may exist.", "stages": [{"saddle_between": "the reactants' complex and the product, by descents in DFT", "imaginary_mode_cm-1": "242i", "enthalpy_over_the_free_reactants_at_298_K_kJ_mol": {"ωB97M-V": 281.4, "PW6B95-D3(BJ)": 273.7, "PBE0-D3(BJ)": 262.3, "r²SCAN-D4": 211.9, "CCSD(T)": 248.3, "range": "69.5 kJ/mol, 27% of their mean size", "signs": "agree"}, "of_which_zero_point_kJ_mol": -17.0, "entropy_at_298_K_J_mol_K": -79.5, "parting": ["C–H 2.89 Å, order 0.00"], "forming": ["Ni–C 2.20 Å, order 0.50", "Ni–H 1.40 Å, order 0.78"], "charge_on_the_first_reactants_atoms_e": -0.17, "spin_on_them": 1.41, "structure_Å": "Ni 0.00 0.00 0.00; Cl -0.33 0.07 2.06; Cl 0.96 -1.13 -1.47; C -0.96 1.74 -0.94; H -1.93 1.28 -1.16; H -0.94 2.48 -0.13; H 1.30 0.44 0.30; H -0.31 1.93 -1.80"}]}], "rates": {"whole_spin": "triplet", "caution": "The singlet path has no rate, and may lie lower, so the real rate may be far higher than the one given.", "°C": [100, 200, 300, 400], "log10_rate_constant_cm3_per_molecule_and_s": {"ωB97M-V": [-50.0, -41.5, -35.9, -31.9], "PW6B95-D3(BJ)": [-48.9, -40.6, -35.2, -31.4], "PBE0-D3(BJ)": [-47.3, -39.4, -34.2, -30.5], "r²SCAN-D4": [-40.3, -33.8, -29.6, -26.6], "CCSD(T)": [-45.4, -37.8, -32.9, -29.4], "range": [9.7, 7.7, 6.3, 5.3]}, "ωB97M-V_log10_chance_per_collision": [-40.8, -32.3, -26.8, -22.8], "ωB97M-V_limited_at_300_°C_by": "a saddle", "ωB97M-V_tunnelling_factor_at_the_highest_saddle": [1.0, 1.0, 1.0, 1.0]}, "doubts": ["A single product has to lose its energy in collisions, so at a reactor's low pressure the rate can be far lower, or the product may fall apart in another way.", "The singlet path has no rate, and may lie lower, so the real rate may be far higher than the one given.", "Some of these results are doubtful; see the notes after them."], "notes_on_the_results": {"doubts": ["CCSD(T) is unsure for NiH(CH3)Cl2, whose T1 diagnostic is 0.052.", "In ωB97X-D3(BJ) NiH(CH3)Cl2 has a triplet form at least 205 kJ/mol lower, in which a new C–H bond has formed, so it may not last.", "The rate is the triplet path's, which the products in their lowest spins can reach only by a change of spin. That crossing wasn't calculated, and can make it far slower, unless they can first form in that spin at little cost."]}, "run_times": ["search over shapes, conformers and spins, with the learned potential OrbMol-v2, 3 runs (3 to 8 atoms): 9 to 36 s each on 4 vCPUs (Intel Xeon).", "ωB97X-D3(BJ) relaxations and vibrations, and single points in four functionals, in PySCF, 2 runs (3 to 8 atoms): 596 to 1,997 s each on 16 vCPUs (AMD EPYC).", "ωB97X-D3(BJ) relaxations and vibrations, and single points in four functionals, in PySCF (5 atoms): 15 s on 4 vCPUs (AMD EPYC).", "search for a reaction's path, with the learned potential OrbMol-v2, 4 runs (8 atoms): 120 to 269 s each on 16 vCPUs (AMD EPYC, Intel Xeon).", "ωB97X-D3(BJ) saddle search and vibrations, and single points in four functionals, in PySCF (8 atoms): 1,192 s on 8 vCPUs (AMD EPYC).", "CCSD(T) in a triple-zeta basis, and MP2 in that and a quadruple-zeta one, in PySCF (8 atoms): 3,502 s on 16 vCPUs (AMD EPYC).", "CCSD(T) in a triple-zeta basis, and MP2 in that and a quadruple-zeta one, in PySCF, 2 runs (3 to 8 atoms): 410 to 596 s each on 8 vCPUs (AMD EPYC).", "CCSD(T) in a triple-zeta basis, and MP2 in that and a quadruple-zeta one, in PySCF (5 atoms): 7 s on 4 vCPUs (AMD EPYC).", "ωB97X-V relaxations and vibrations, and single points in four functionals, in PySCF (8 atoms): 284 s on 16 vCPUs (AMD EPYC)."]}